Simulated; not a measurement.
{"formula": "YRhF7", "space_group": "P2_1/c", "property": "orbital make-up of the electronic states", "method": {"name": "r²SCAN, with Löwdin's projections of the states", "program": "our DFT code", "known_error": "In our tests on 61 crystals, our DFT code and VASP agreed within 0.05 eV on a centre and 1 point on a share nine times in ten, but another choice of orbitals often changes a share by 10 to 60% of itself, and typically moves a centre by 0.1 eV, or by 0.3 for an early metal's d and 0.7 for a metal's p."}, "notes": ["Our DFT code projects the states on free atoms' orbitals, made orthogonal by Löwdin's method, and our own script averages over energy, so counts and shares are approximate.", "A shell's centre is the mean energy of the middle 80% of its filled states, over all its element's atoms, and its marks are the means around their 10% and 90% points. Its count includes its share of the bonds, so a formally empty shell has one too.", "What a shell has below the lowest energy that is counted, as in the 2s bands of N, O and F, is left out, so its count can be short.", "Energies are from the valence-band top, and states are counted down to −12 eV. A shell may have gaps between its marks, so its centre is a mean and needn't be a level. Weight in a distant band can pull a mark far out, and the centre too.", "The shares of the highest filled and the lowest empty state are means over any states that are degenerate with them. Those within 0.3 eV can differ, since a flatter band nearby can outweigh that state.", "The rest of the states lies in shells that aren't named, such as most elements' outer s, or in no orbital, as between the atoms. Most metals' empty p shells aren't projected on, so their neighbours' counts and shares take in part of that weight.", "The d shell of Y is wide enough to take in part of the neighbours' states, so its weight in the filled states can be too high.", "The remaining notes are on the crystal's structure and ground state.", "r²SCAN can choose the wrong magnetic order, or give one to a crystal that really has none."], "caution": "The crystal's structure or ground state is in some doubt; see the notes after the results.", "values": {"filled_shells": {"Y 4d": {"electrons_per_atom": 0.9, "centre_eV": -4.15, "lower_mark_eV": -6.1, "upper_mark_eV": -2.4}, "Rh 4d": {"electrons_per_atom": 6.6, "centre_eV": -3.27, "lower_mark_eV": -6.6, "upper_mark_eV": -0.1}, "F 2p": {"electrons_per_atom": 5.5, "centre_eV": -3.55, "lower_mark_eV": -5.7, "upper_mark_eV": -1.9}}, "shares_within_0.3_eV_of_the_valence_band_top_percent": {"Rh 4d": 60, "F 2p": 38, "Y 4d": 1, "the rest": 1}, "shares_within_0.3_eV_of_the_conduction_band_bottom_percent": {"Rh 4d": 66, "F 2p": 32, "Y 4d": 1, "the rest": 1}, "shares_of_the_highest_filled_state_percent": {"Rh 4d": 58, "F 2p": 41, "the rest": 1}, "shares_of_the_lowest_empty_state_percent": {"Rh 4d": 67, "F 2p": 32, "Y 4d": 1, "the rest": 1}}, "structure": {"cell": {"a": 8.779, "b": 5.41, "c": 11.886, "beta": 117.78}, "sites": [["Y", "4e", 0.1885, 0.2458, 0.2677], ["Rh", "4e", 0.2719, 0.7439, 0.0441], ["F", "4e", 0.0295, 0.7436, 0.9507], ["F", "4e", 0.0358, 0.5911, 0.7326], ["F", "4e", 0.2536, 0.5504, 0.1751], ["F", "4e", 0.2707, 0.0342, 0.1327], ["F", "4e", 0.2788, 0.053, 0.4601], ["F", "4e", 0.2949, 0.5562, 0.4168], ["F", "4e", 0.4846, 0.2244, 0.3597]], "relaxed_in": "r²SCAN", "starting_structure": "a guess, made by putting other elements into another crystal's structure, and relaxing or resizing it with learned potentials"}, "ground_state": {"method": "r²SCAN", "program": "our DFT code", "energy_above_hull_meV_per_atom": 0, "magnetic_order": "antiferromagnetic"}, "notes_on_the_results": {"notes": ["The remaining notes are on the crystal's structure and ground state.", "Without a U, the gap in r²SCAN of a compound with moments on an open d shell can be several times too narrow.", "The ground state leaves out spin–orbit coupling, which is strong on Rh, and can change or remove the moments, and with them the order and any gap."]}, "run_times": {"this_property": ["Our DFT code, r²SCAN single point with density of states (36 atoms, 72 k-points, 420-point k-mesh for the density of states, spin-polarised): 8.1 min on 16 vCPUs (AMD EPYC)."]}}